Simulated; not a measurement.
{"formula": "Al2Se3", "space_group": "Imm2", "property": "lattice thermal conductivity", "of": {"temperature_K": 300}, "method": {"name": "the phonons' Boltzmann equation with three-phonon, four-phonon and isotope scattering, and wave-like tunnelling between branches, on forces from r²SCAN+rVV10", "program": "The DFT code, phono3py 4.13 and FourPhonon 1.3, with our own scripts for the force constants", "known_error": "In our test of r²SCAN near 300 K on 44 crystals that are bonded in three dimensions, it lay typically 13% above single crystals' measured values and 50% above polycrystals', and one in ten was off by a factor of 2."}, "notes": ["The conductivity is a mean over directions, for the perfect lattice as it is at 0 K, whether or not that survives to this temperature.", "The force constants were fitted to the forces in 218 randomly displaced supercells, with Born charges found by perturbation theory with r²SCAN.", "The strongest bonds set the cubic forces' share, which says little of a loosely held atom.", "The carriers' medians are weighted by the heat that each mode carries, and that of the free path needn't be the product of the other two. These medians follow whichever modes still carry the heat, so more scattering can raise them.", "The carriers' speed along a direction is only its part that way, and the figures that name no direction are of the mean.", "Branches are counted from the lowest at each wavevector.", "The phonons' mesh has 2,210 wavevectors, and a listed mode's share of the heat is that of all its equivalent wavevectors together. The modes nearest Γ also stand for the longer waves that the mesh misses, so their shares, and those of the lowest frequencies, depend on the mesh.", "Tunnelling between branches is in the conductivity, and is left out of the shares of the heat and of the medians.", "The grains' walls are taken to scatter every phonon. The values by axis within one grain include tunnelling.", "An element's sites are numbered in the order in which the structure lists them.", "Wavevectors q are in the reciprocal axes of the conventional cell. After ≡ comes the shortest equivalent one.", "The remaining notes are on the crystal's structure and ground state.", "The gap in r²SCAN+rVV10 is typically 20 to 30% too narrow, by our tests."], "caution": "The crystal's structure or ground state is in some doubt; see the notes after the results.", "structure": {"cell": {"a": 3.834, "b": 11.582, "c": 5.579}, "sites": [["Al", "4d", 0, 0.1594, 0], ["Se", "2a", 0, 0, 0.25], ["Se", "4d", 0, 0.337, 0.2312]], "relaxed_in": "r²SCAN+rVV10", "starting_structure": "a guess, made by putting other elements into another crystal's structure, and relaxing or resizing it with learned potentials"}, "values": {"conductivity_W_per_m_K": 10, "conductivity_by_axis_W_per_m_K": {"a": 16, "b": 7.5, "c": 6.9}, "isotopically_pure_conductivity_W_per_m_K": 11, "conductivity_in_100_nm_grains_W_per_m_K": 6.3, "conductivity_by_axis_within_one_100_nm_grain_W_per_m_K": {"a": 10, "b": 4.4, "c": 4.1}, "frequency_below_which_heat_is_carried_in_100_nm_grains_cm-1": {"50%": 69, "90%": 129}, "percent_of_heat_by_the_lowest_three_branches_in_100_nm_grains": 63, "lattice_thermal_diffusivity_mm2_per_s": 6.8, "isochoric_heat_capacity_MJ_per_m3_K": 1.5, "heat_carriers": {"median_free_path_nm": 50, "median_speed_km_per_s": 2.2, "median_lifetime_ps": 22, "percent_of_heat_capacity_that_carries_half_the_heat": 3.3}, "heat_carriers_along_the_best_direction": {"median_speed_km_per_s": 1.8, "median_lifetime_ps": 18, "percent_of_heat_capacity_that_carries_half_the_heat": 2.9}, "heat_carriers_along_the_worst_direction": {"median_speed_km_per_s": 1.5, "median_lifetime_ps": 27, "percent_of_heat_capacity_that_carries_half_the_heat": 1.0}, "frequency_below_which_heat_is_carried_cm-1": {"50%": 56, "90%": 119}, "percent_of_heat_by_frequency_cm-1": {"0 to 20": 9, "20 to 40": 23, "40 to 60": 22, "60 to 80": 18, "80 to 100": 12, "100 to 120": 6, "120 to 140": 5, "over 140": 4}, "percent_of_heat_by_branch": {"1": 28, "2": 25, "3": 21, "4": 9, "5": 4, "6": 6, "7 to 15": 8}, "modes_that_carry_the_most_heat": [{"branch": 3, "at": "q = (1/17, 1/5, 0)", "equivalent_wavevectors": 4, "frequency_cm-1": 28, "speed_km_per_s": 3.8, "lifetime_ps": 78, "percent_of_heat": 1.2}, {"branch": 3, "at": "q = (1/17, 1/5, 1/13)", "equivalent_wavevectors": 8, "frequency_cm-1": 36, "speed_km_per_s": 3.7, "lifetime_ps": 45, "percent_of_heat": 1.1}, {"branch": 1, "at": "q = (1/17, 1/5, 1/13)", "equivalent_wavevectors": 8, "frequency_cm-1": 18, "speed_km_per_s": 2.4, "lifetime_ps": 110, "percent_of_heat": 1.1}, {"branch": 3, "at": "q = (1/17, 0, 1/13)", "equivalent_wavevectors": 4, "frequency_cm-1": 32, "speed_km_per_s": 4.4, "lifetime_ps": 58, "percent_of_heat": 1.1}, {"branch": 3, "at": "q = (0, 1/5, 1/13)", "equivalent_wavevectors": 4, "frequency_cm-1": 33, "speed_km_per_s": 4.2, "lifetime_ps": 56, "percent_of_heat": 1.0}, {"branch": 3, "at": "q = (1/17, 0, 0)", "equivalent_wavevectors": 2, "frequency_cm-1": 26, "speed_km_per_s": 4.7, "lifetime_ps": 82, "percent_of_heat": 1.0}, {"branch": 2, "at": "q = (1/17, 1/5, 1/13)", "equivalent_wavevectors": 8, "frequency_cm-1": 28, "speed_km_per_s": 3.0, "lifetime_ps": 62, "percent_of_heat": 1.0}, {"branch": 3, "at": "q = (0, 0, 1/13)", "equivalent_wavevectors": 2, "frequency_cm-1": 17, "speed_km_per_s": 3.5, "lifetime_ps": 160, "percent_of_heat": 1.0}], "heat_capacity_weighted_anharmonic_linewidth_percent_of_frequency": 0.84, "cubic_forces_at_classical_thermal_displacements_percent_of_harmonic": 17, "four_phonon_percent_of_heat_carrying_phonons_scattering": 13, "tunnelling_percent_of_conductivity": 1}, "ground_state": {"method": "r²SCAN+rVV10", "program": "dft", "energy_above_hull_meV_per_atom": 9, "magnetic_order": "none"}, "notes_on_the_results": {"notes": ["The conductivity would be 19% higher without four-phonon scattering, and 5% lower in the relaxation-time approximation.", "Our own correction for the longest sound waves, which phono3py's mesh samples poorly, gives 7% of the conductivity.", "By the fitted force constants, the lowest optical mode at Γ is 59 cm⁻¹, moving the atoms mostly along a, with 94% of its kinetic energy on Se (73% on Se1 and 21% on Se2); and the lowest mode of the waves that double the cell, at the zone-boundary point q = (0, 0, 1) ≡ (0, 1, 0), is 37 cm⁻¹, moving the atoms mostly along a, with 76% of its kinetic energy on Se (76% on Se2) and 24% on Al. Under 40 cm⁻¹ the fit can be off by tens of cm⁻¹, and can hide a weak instability. A mode can be low because its atoms are heavy, so these shares needn't show which atom is held most loosely.", "A separate calculation of its harmonic spectrum, by frozen waves, found no imaginary mode at its own wavevectors.", "The remaining notes are on the crystal's structure and ground state.", "The crystal lies 9 meV per atom above another structure of this formula, one built by analogy with a form of GaCrSe₃, in space group Pnma."]}, "run_times": {"this_property": ["Drawing of randomly displaced supercells: 1 s on 4 vCPUs (Intel Xeon).", "r²SCAN+rVV10 single point, 82 runs: from 4 s (20 atoms, 20 k-points) to 22 s (30 atoms, 12 k-points) on 16 vCPUs, summing to 12 min.", "r²SCAN+rVV10 single point, 140 runs: from 13 s (25 atoms, 9 k-points) to 50 s (25 atoms, 12 k-points) on 4 vCPUs, summing to 75 min.", "r²SCAN DFPT permittivity and Born charges with their ground state (5 atoms, 128 k-points, further k-points of its own for the field's response): 1.9 min on 4 vCPUs (Intel Xeon).", "phono3py and FourPhonon, phonon Boltzmann transport with three-phonon scattering and randomly sampled four-phonon processes, after a fit of force constants to given forces (5 atoms, 2,210 three-phonon q-points): 4.8 min on 16 vCPUs (AMD EPYC).", "Together these used 9.6 vCPU-hours."]}}